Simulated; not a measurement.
{"series": "Thermal ALD from Ni(CO)4 and SiH2Cl2", "what_changes": "the film or its face", "about": "These values are gathered from the members' own records, and the series may have further members that aren't given here. A pair of members is compared in the methods that have both. The methods disagree on it if two put it in opposite orders, each by more than any stated margin, and it's otherwise too close to tell if one is within that margin. Signs are counted likewise. A percentage is null where the mean size is within the margin. Agreement between methods doesn't show that they're right.", "quantities": [{"quantity": "the lowest temperature at which the film grows, limited or not, in K", "methods_and_checks": ["Our own mean-field simulations of thermal ALD on one face of the film, every 25 °C from 50 to 650 °C, with rate constants from plane-wave DFT: rev-vdW-DF2's structures and vibrations, and each functional's single points. Doses are 10 Pa of the precursor for 2 s and 100 Pa of each co-reactant for 10 s. optB88-vdW is close kin to rev-vdW-DF2, and RPBE has no dispersion, which can give a molecule a false barrier to landing. The model has only the film's own surface and buries free carbon only where a quantity says so, so it can miss the decomposition that ends a real window. It assumes that by-products never return, so that an uphill cycle can run, that a dose of Si or B limits itself, and that just one layer of a compound film can react in a cycle, and mixes freely. It also assumes that H and a co-reactant's own species don't crowd the precursor's, though in DFT's layers they do. Many windows rest on that, so a note gives rev-vdW-DF2's value with shared crowding where it differs. Each cycle has its own list of steps, whose choice can change a carbon-bearing precursor's growth hundreds of times, and decide whether there is any. A full layer can jam, since a step's products need their whole size in it, which can give a false lack of growth. Growth can be very sensitive to those sizes: making one residue 7% smaller cut one cycle's a hundredfold, and giving fragments that differ only in H their own sizes, in place of one, moved some onsets by over 200 K, in several functionals alike. Growth counts as the film's where it's near its composition, the precursor doesn't go on depositing with its residues, and no one foreign solid stays favoured, with over one atom a nm² of its foreign elements on the face, through all the doses (in unlimited growth, the precursor's) of the last cycle, or of most of the last ones where they swing. One usually is after some dose, so a real film may be impure. Growth doesn't count as self-limited where a longer dose of the precursor, or of a co-reactant with Al or Zn, was found to raise the deposit steeply, to several layers. All four functionals put every checked deposition from a halide, a carbonyl or RuO4 too far uphill, by about half of its enthalpy's mean size, so a lack of growth, or etching, may be false even where they agree. This model missed our pass mark against published processes (70% of each outcome right, and temperatures within 50 K, better than guessing their median and 75% in order). So did an earlier version, whose cases guided its changes. It ran at its own doses, on flat faces, and is fitted to no case, but wasn't built blind to any. Growth counted, self-limited or not, at any temperature that the paper tried, unless one foreign solid stayed favoured. The figures are rev-vdW-DF2's. Its new cases are too few for a pass. Of 6 processes that grew the metal, it grew it in 3, but all of those are just old cases with one more dose. In 6 that grew an oxide or a nitride, it grew no metal, but nothing else either. For 7 precursors, its temperatures of decomposition were a mean 219 K from the published ones (42% of the absolute temperature; +162 K with its sign), or 120 K (23%; +40 K) if their carbon can become graphite, against 85 K for guessing their median. Many of the published ones are only upper bounds, and one is disputed. On the old cases, which are no test of the changes, it grew the metal in 19 of the 24 that did (RPBE in 4, and rev-vdW-DF2 in 2 if every adsorbate crowds every other), and wrongly in 3 of the 11 that didn't. It was off by 78 K (16%; +58 K) in 18 lowest reported temperatures of growth, against 47 K for guessing, and by 267 K (50%; +255 K) in 8 of decomposition, or 126 K (24%; +37 K) with graphite, against 86 K. Temperatures outside 50 to 650 °C count as those ends, and without graphite 9 of the 15 precursors didn't decompose below 650 °C. Most of the processes that grew the metal burn the ligands of Ru, Rh or Ir, and none confirms the model's growth from a chloride, or of a silicide or an aluminide. The model also missed our pass mark on published processes for Co, Cu, Ni, Pt, W and four nitrides, with no silicide or aluminide among them. They were listed beforehand, but the model was then changed after runs on closely related cycles, and a few weren't calculated. In rev-vdW-DF2 it grew the metal in 13 of 15 that did (7 if every adsorbate crowds every other, and 4 in RPBE), though two of those were only a Cu precursor's own decomposition. The count stayed at 13 until more of nitrogen's steps were added, which made it 14, but that came after these results had been seen, so the gain is no test. It grew the metal in just 2 of 12 more that had been set aside as poorer tests. It grew a conducting nitride in 2 of 10 that did, and only from 450 °C. Of 28 that gave an oxide, another nitride or nothing, it wrongly grew the conductor in 11 (4 with that crowding), and nothing in 14. With O₂ or O₃ as the only co-reactant, all 12 processes of Co, Cu, Ni and W really gave oxides, but it gave the metal in 7. It was off by a mean 122 K (23% of the absolute temperature; +89 K with its sign) in 11 lowest reported temperatures of growth, most of all on the nitrides, against 79 K for guessing their median. In 11 temperatures of decomposition, many only bounds and none on Cu or Ni, it was off by 264 K (51%; +264 K), or 135 K (26%; +84 K) with graphite, against 66 K. Those figures count as 650 °C the 2 that didn't grow below that, and the 7 that didn't decompose (1 with graphite)."], "members": [{"member": "NiSi(010)", "note": "None up to 923 K in rev-vdW-DF2, r²SCAN+rVV10 and optB88-vdW. With shared crowding, 623 K. The cycles already deposit from 398 K in r²SCAN+rVV10 (solid C), and only the favouring of that solid keeps this from counting. How much of it would form wasn't calculated. At 325 and 450 to 525 °C in RPBE the deposit's ratio of Si to Ni is over an eighth off 1, so some or all of it is another silicide or the metal, though it counts as NiSi. Any metal from the precursor by itself grows at this compound face's rates, though it would soon cover the face, so such growth may be false. The precursor's carbon has no sink in the model's main runs, so any that stays shuts the face, and limits the growth by assumption. A lack of deposition by the precursor alone, or a window's upper end, is therefore no sign that it's stable. In the other limit, if its carbon can also become graphite with no barrier, which may be too easy, the precursor alone first goes on depositing at 50 °C in rev-vdW-DF2. Only bare C atoms and chains become graphite, so any other fragments can jam the face, and delay that by over 100 K. NiCl2 leaves as fast as its vapour pressure in the model allows at 325 to 500 °C in r²SCAN+rVV10. That rate is an upper bound, and the pressure can be several powers of ten off, so any etching, onset or end of growth there is unsure. Near or below the simulated amounts of Ni*, DFT's layers rebuild the face or react, so their saturation is unsure, and a real face may go on reacting.", "RPBE": 598.0}, {"member": "NiSi(111)", "note": "None up to 923 K in rev-vdW-DF2, r²SCAN+rVV10, optB88-vdW and RPBE. Any metal from the precursor by itself grows at this compound face's rates, though it would soon cover the face, so such growth may be false. The precursor's carbon has no sink in the model's main runs, so any that stays shuts the face, and limits the growth by assumption. A lack of deposition by the precursor alone, or a window's upper end, is therefore no sign that it's stable. In the other limit, if its carbon can also become graphite with no barrier, which may be too easy, the precursor alone first goes on depositing at 250 °C in rev-vdW-DF2. Only bare C atoms and chains become graphite, so any other fragments can jam the face, and delay that by over 100 K."}, {"member": "NiSi₂(111)", "note": "None up to 923 K in RPBE. With shared crowding, none. Any metal from the precursor by itself grows at this compound face's rates, though it would soon cover the face, so such growth may be false. The precursor's carbon has no sink in the model's main runs, so any that stays shuts the face, and limits the growth by assumption. A lack of deposition by the precursor alone, or a window's upper end, is therefore no sign that it's stable. In the other limit, if its carbon can also become graphite with no barrier, which may be too easy, the precursor alone first goes on depositing at 275 °C in rev-vdW-DF2. Only bare C atoms and chains become graphite, so any other fragments can jam the face, and delay that by over 100 K. Near or below the simulated amounts of Ni* and Cl*, DFT's layers rebuild the face or react, so their saturation is unsure, and a real face may go on reacting.", "rev-vdW-DF2": 673.0, "r²SCAN+rVV10": 848.0, "optB88-vdW": 723.0}, {"member": "δ-Ni₂Si(100)", "note": "None up to 923 K in r²SCAN+rVV10. Perhaps lower in rev-vdW-DF2, optB88-vdW and RPBE. With shared crowding, 473 K. The cycles already deposit from 423 K in r²SCAN+rVV10 (solid C), and only the favouring of that solid keeps this from counting. How much of it would form wasn't calculated. Any metal from the precursor by itself grows at this compound face's rates, though it would soon cover the face, so such growth may be false. The precursor's carbon has no sink in the model's main runs, so any that stays shuts the face, and limits the growth by assumption. A lack of deposition by the precursor alone, or a window's upper end, is therefore no sign that it's stable. In the other limit, if its carbon can also become graphite with no barrier, which may be too easy, the precursor alone first goes on depositing at 50 °C in rev-vdW-DF2. Only bare C atoms and chains become graphite, so any other fragments can jam the face, and delay that by over 100 K. ", "rev-vdW-DF2": 323.0, "optB88-vdW": 323.0, "RPBE": 323.0}], "agreement": {"margin": 25.0, "all methods but RPBE": {"on_each_member's_sign": {"agree": 2, "disagree": 0}, "on_each_pair's_order": {"agree": 1, "disagree": 0}}, "all methods": {"on_each_member's_sign": {"agree": 2, "disagree": 0}, "on_each_pair's_order": {"agree": 1, "disagree": 0}}, "optB88-vdW against rev-vdW-DF2": {"on_each_member's_sign": {"agree": 2, "disagree": 0}, "on_each_pair's_order": {"agree": 1, "disagree": 0}, "mean_difference": 25.0, "mean_absolute_difference_as_percent_of_the_mean_size": 5.0, "mean_absolute_difference_in_changes_between_members_as_percent_of_their_mean_size": 14.3}}}, {"quantity": "the lowest temperature at which the precursor by itself goes on depositing its metal, or a carbide, nitride, oxide or phosphide of it, in K", "methods_and_checks": ["Our own mean-field simulations of thermal ALD on one face of the film, every 25 °C from 50 to 650 °C, with rate constants from plane-wave DFT: rev-vdW-DF2's structures and vibrations, and each functional's single points. Doses are 10 Pa of the precursor for 2 s and 100 Pa of each co-reactant for 10 s. optB88-vdW is close kin to rev-vdW-DF2, and RPBE has no dispersion, which can give a molecule a false barrier to landing. The model has only the film's own surface and buries free carbon only where a quantity says so, so it can miss the decomposition that ends a real window. It assumes that by-products never return, so that an uphill cycle can run, that a dose of Si or B limits itself, and that just one layer of a compound film can react in a cycle, and mixes freely. It also assumes that H and a co-reactant's own species don't crowd the precursor's, though in DFT's layers they do. Many windows rest on that, so a note gives rev-vdW-DF2's value with shared crowding where it differs. Each cycle has its own list of steps, whose choice can change a carbon-bearing precursor's growth hundreds of times, and decide whether there is any. A full layer can jam, since a step's products need their whole size in it, which can give a false lack of growth. Growth can be very sensitive to those sizes: making one residue 7% smaller cut one cycle's a hundredfold, and giving fragments that differ only in H their own sizes, in place of one, moved some onsets by over 200 K, in several functionals alike. Growth counts as the film's where it's near its composition, the precursor doesn't go on depositing with its residues, and no one foreign solid stays favoured, with over one atom a nm² of its foreign elements on the face, through all the doses (in unlimited growth, the precursor's) of the last cycle, or of most of the last ones where they swing. One usually is after some dose, so a real film may be impure. Growth doesn't count as self-limited where a longer dose of the precursor, or of a co-reactant with Al or Zn, was found to raise the deposit steeply, to several layers. All four functionals put every checked deposition from a halide, a carbonyl or RuO4 too far uphill, by about half of its enthalpy's mean size, so a lack of growth, or etching, may be false even where they agree. This model missed our pass mark against published processes (70% of each outcome right, and temperatures within 50 K, better than guessing their median and 75% in order). So did an earlier version, whose cases guided its changes. It ran at its own doses, on flat faces, and is fitted to no case, but wasn't built blind to any. Growth counted, self-limited or not, at any temperature that the paper tried, unless one foreign solid stayed favoured. The figures are rev-vdW-DF2's. Its new cases are too few for a pass. Of 6 processes that grew the metal, it grew it in 3, but all of those are just old cases with one more dose. In 6 that grew an oxide or a nitride, it grew no metal, but nothing else either. For 7 precursors, its temperatures of decomposition were a mean 219 K from the published ones (42% of the absolute temperature; +162 K with its sign), or 120 K (23%; +40 K) if their carbon can become graphite, against 85 K for guessing their median. Many of the published ones are only upper bounds, and one is disputed. On the old cases, which are no test of the changes, it grew the metal in 19 of the 24 that did (RPBE in 4, and rev-vdW-DF2 in 2 if every adsorbate crowds every other), and wrongly in 3 of the 11 that didn't. It was off by 78 K (16%; +58 K) in 18 lowest reported temperatures of growth, against 47 K for guessing, and by 267 K (50%; +255 K) in 8 of decomposition, or 126 K (24%; +37 K) with graphite, against 86 K. Temperatures outside 50 to 650 °C count as those ends, and without graphite 9 of the 15 precursors didn't decompose below 650 °C. Most of the processes that grew the metal burn the ligands of Ru, Rh or Ir, and none confirms the model's growth from a chloride, or of a silicide or an aluminide. The model also missed our pass mark on published processes for Co, Cu, Ni, Pt, W and four nitrides, with no silicide or aluminide among them. They were listed beforehand, but the model was then changed after runs on closely related cycles, and a few weren't calculated. In rev-vdW-DF2 it grew the metal in 13 of 15 that did (7 if every adsorbate crowds every other, and 4 in RPBE), though two of those were only a Cu precursor's own decomposition. The count stayed at 13 until more of nitrogen's steps were added, which made it 14, but that came after these results had been seen, so the gain is no test. It grew the metal in just 2 of 12 more that had been set aside as poorer tests. It grew a conducting nitride in 2 of 10 that did, and only from 450 °C. Of 28 that gave an oxide, another nitride or nothing, it wrongly grew the conductor in 11 (4 with that crowding), and nothing in 14. With O₂ or O₃ as the only co-reactant, all 12 processes of Co, Cu, Ni and W really gave oxides, but it gave the metal in 7. It was off by a mean 122 K (23% of the absolute temperature; +89 K with its sign) in 11 lowest reported temperatures of growth, most of all on the nitrides, against 79 K for guessing their median. In 11 temperatures of decomposition, many only bounds and none on Cu or Ni, it was off by 264 K (51%; +264 K), or 135 K (26%; +84 K) with graphite, against 66 K. Those figures count as 650 °C the 2 that didn't grow below that, and the 7 that didn't decompose (1 with graphite)."], "members": [{"member": "NiSi(010)", "note": "Perhaps lower in rev-vdW-DF2 and optB88-vdW. Any metal from the precursor by itself grows at this compound face's rates, though it would soon cover the face, so such growth may be false. The precursor's carbon has no sink in the model's main runs, so any that stays shuts the face, and limits the growth by assumption. A lack of deposition by the precursor alone, or a window's upper end, is therefore no sign that it's stable. In the other limit, if its carbon can also become graphite with no barrier, which may be too easy, the precursor alone first goes on depositing at 50 °C in rev-vdW-DF2. Only bare C atoms and chains become graphite, so any other fragments can jam the face, and delay that by over 100 K. Near or below the simulated amounts of Ni*, DFT's layers rebuild the face or react, so their saturation is unsure, and a real face may go on reacting.", "rev-vdW-DF2": 323.0, "r²SCAN+rVV10": 348.0, "optB88-vdW": 323.0, "RPBE": 598.0}, {"member": "NiSi(111)", "note": "No temperature can be given in RPBE. Any metal from the precursor by itself grows at this compound face's rates, though it would soon cover the face, so such growth may be false. The precursor's carbon has no sink in the model's main runs, so any that stays shuts the face, and limits the growth by assumption. A lack of deposition by the precursor alone, or a window's upper end, is therefore no sign that it's stable. In the other limit, if its carbon can also become graphite with no barrier, which may be too easy, the precursor alone first goes on depositing at 250 °C in rev-vdW-DF2. Only bare C atoms and chains become graphite, so any other fragments can jam the face, and delay that by over 100 K.", "rev-vdW-DF2": 523.0, "r²SCAN+rVV10": 548.0, "optB88-vdW": 548.0}, {"member": "NiSi₂(111)", "note": "No temperature can be given in RPBE. With shared crowding, none. Any metal from the precursor by itself grows at this compound face's rates, though it would soon cover the face, so such growth may be false. The precursor's carbon has no sink in the model's main runs, so any that stays shuts the face, and limits the growth by assumption. A lack of deposition by the precursor alone, or a window's upper end, is therefore no sign that it's stable. In the other limit, if its carbon can also become graphite with no barrier, which may be too easy, the precursor alone first goes on depositing at 275 °C in rev-vdW-DF2. Only bare C atoms and chains become graphite, so any other fragments can jam the face, and delay that by over 100 K. Near or below the simulated amounts of Ni*, DFT's layers rebuild the face or react, so their saturation is unsure, and a real face may go on reacting.", "rev-vdW-DF2": 548.0, "r²SCAN+rVV10": 548.0, "optB88-vdW": 498.0}, {"member": "δ-Ni₂Si(100)", "note": "Perhaps lower in rev-vdW-DF2, r²SCAN+rVV10, optB88-vdW and RPBE. Any metal from the precursor by itself grows at this compound face's rates, though it would soon cover the face, so such growth may be false. The precursor's carbon has no sink in the model's main runs, so any that stays shuts the face, and limits the growth by assumption. A lack of deposition by the precursor alone, or a window's upper end, is therefore no sign that it's stable. In the other limit, if its carbon can also become graphite with no barrier, which may be too easy, the precursor alone first goes on depositing at 50 °C in rev-vdW-DF2. Only bare C atoms and chains become graphite, so any other fragments can jam the face, and delay that by over 100 K.", "rev-vdW-DF2": 323.0, "r²SCAN+rVV10": 323.0, "optB88-vdW": 323.0, "RPBE": 323.0}], "agreement": {"margin": 25.0, "all methods but RPBE": {"on_each_member's_sign": {"agree": 4, "disagree": 0}, "on_each_pair's_order": {"agree": 4, "disagree": 0, "too_close_to_tell": 2}}, "all methods": {"on_each_member's_sign": {"agree": 4, "disagree": 0}, "on_each_pair's_order": {"agree": 4, "disagree": 0, "too_close_to_tell": 2}}, "r²SCAN+rVV10 against rev-vdW-DF2": {"on_each_member's_sign": {"agree": 4, "disagree": 0}, "on_each_pair's_order": {"agree": 4, "disagree": 0, "too_close_to_tell": 2}, "mean_difference": 12.5, "mean_absolute_difference_as_percent_of_the_mean_size": 2.9, "mean_absolute_difference_in_changes_between_members_as_percent_of_their_mean_size": 11.4}, "optB88-vdW against rev-vdW-DF2": {"on_each_member's_sign": {"agree": 4, "disagree": 0}, "on_each_pair's_order": {"agree": 4, "disagree": 0, "too_close_to_tell": 2}, "mean_difference": -6.25, "mean_absolute_difference_as_percent_of_the_mean_size": 4.4, "mean_absolute_difference_in_changes_between_members_as_percent_of_their_mean_size": 25.7}, "RPBE against rev-vdW-DF2": {"on_each_member's_sign": {"agree": 2, "disagree": 0}, "on_each_pair's_order": {"agree": 0, "disagree": 0, "too_close_to_tell": 1}, "mean_difference": 138.0, "mean_absolute_difference_as_percent_of_the_mean_size": 42.6, "mean_absolute_difference_in_changes_between_members_as_percent_of_their_mean_size": null}}}, {"quantity": "the lowest temperature at which the precursor by itself goes on depositing if its carbon can also become graphite with no barrier, in K", "methods_and_checks": ["Our own mean-field simulations of thermal ALD on one face of the film, every 25 °C from 50 to 650 °C, with rate constants from plane-wave DFT: rev-vdW-DF2's structures and vibrations, and each functional's single points. Doses are 10 Pa of the precursor for 2 s and 100 Pa of each co-reactant for 10 s. optB88-vdW is close kin to rev-vdW-DF2, and RPBE has no dispersion, which can give a molecule a false barrier to landing. The model has only the film's own surface and buries free carbon only where a quantity says so, so it can miss the decomposition that ends a real window. It assumes that by-products never return, so that an uphill cycle can run, that a dose of Si or B limits itself, and that just one layer of a compound film can react in a cycle, and mixes freely. It also assumes that H and a co-reactant's own species don't crowd the precursor's, though in DFT's layers they do. Many windows rest on that, so a note gives rev-vdW-DF2's value with shared crowding where it differs. Each cycle has its own list of steps, whose choice can change a carbon-bearing precursor's growth hundreds of times, and decide whether there is any. A full layer can jam, since a step's products need their whole size in it, which can give a false lack of growth. Growth can be very sensitive to those sizes: making one residue 7% smaller cut one cycle's a hundredfold, and giving fragments that differ only in H their own sizes, in place of one, moved some onsets by over 200 K, in several functionals alike. Growth counts as the film's where it's near its composition, the precursor doesn't go on depositing with its residues, and no one foreign solid stays favoured, with over one atom a nm² of its foreign elements on the face, through all the doses (in unlimited growth, the precursor's) of the last cycle, or of most of the last ones where they swing. One usually is after some dose, so a real film may be impure. Growth doesn't count as self-limited where a longer dose of the precursor, or of a co-reactant with Al or Zn, was found to raise the deposit steeply, to several layers. All four functionals put every checked deposition from a halide, a carbonyl or RuO4 too far uphill, by about half of its enthalpy's mean size, so a lack of growth, or etching, may be false even where they agree. This model missed our pass mark against published processes (70% of each outcome right, and temperatures within 50 K, better than guessing their median and 75% in order). So did an earlier version, whose cases guided its changes. It ran at its own doses, on flat faces, and is fitted to no case, but wasn't built blind to any. Growth counted, self-limited or not, at any temperature that the paper tried, unless one foreign solid stayed favoured. The figures are rev-vdW-DF2's. Its new cases are too few for a pass. Of 6 processes that grew the metal, it grew it in 3, but all of those are just old cases with one more dose. In 6 that grew an oxide or a nitride, it grew no metal, but nothing else either. For 7 precursors, its temperatures of decomposition were a mean 219 K from the published ones (42% of the absolute temperature; +162 K with its sign), or 120 K (23%; +40 K) if their carbon can become graphite, against 85 K for guessing their median. Many of the published ones are only upper bounds, and one is disputed. On the old cases, which are no test of the changes, it grew the metal in 19 of the 24 that did (RPBE in 4, and rev-vdW-DF2 in 2 if every adsorbate crowds every other), and wrongly in 3 of the 11 that didn't. It was off by 78 K (16%; +58 K) in 18 lowest reported temperatures of growth, against 47 K for guessing, and by 267 K (50%; +255 K) in 8 of decomposition, or 126 K (24%; +37 K) with graphite, against 86 K. Temperatures outside 50 to 650 °C count as those ends, and without graphite 9 of the 15 precursors didn't decompose below 650 °C. Most of the processes that grew the metal burn the ligands of Ru, Rh or Ir, and none confirms the model's growth from a chloride, or of a silicide or an aluminide. The model also missed our pass mark on published processes for Co, Cu, Ni, Pt, W and four nitrides, with no silicide or aluminide among them. They were listed beforehand, but the model was then changed after runs on closely related cycles, and a few weren't calculated. In rev-vdW-DF2 it grew the metal in 13 of 15 that did (7 if every adsorbate crowds every other, and 4 in RPBE), though two of those were only a Cu precursor's own decomposition. The count stayed at 13 until more of nitrogen's steps were added, which made it 14, but that came after these results had been seen, so the gain is no test. It grew the metal in just 2 of 12 more that had been set aside as poorer tests. It grew a conducting nitride in 2 of 10 that did, and only from 450 °C. Of 28 that gave an oxide, another nitride or nothing, it wrongly grew the conductor in 11 (4 with that crowding), and nothing in 14. With O₂ or O₃ as the only co-reactant, all 12 processes of Co, Cu, Ni and W really gave oxides, but it gave the metal in 7. It was off by a mean 122 K (23% of the absolute temperature; +89 K with its sign) in 11 lowest reported temperatures of growth, most of all on the nitrides, against 79 K for guessing their median. In 11 temperatures of decomposition, many only bounds and none on Cu or Ni, it was off by 264 K (51%; +264 K), or 135 K (26%; +84 K) with graphite, against 66 K. Those figures count as 650 °C the 2 that didn't grow below that, and the 7 that didn't decompose (1 with graphite)."], "members": [{"member": "NiSi(010)", "note": "Perhaps lower in rev-vdW-DF2 and optB88-vdW. Any metal from the precursor by itself grows at this compound face's rates, though it would soon cover the face, so such growth may be false. The precursor's carbon has no sink in the model's main runs, so any that stays shuts the face, and limits the growth by assumption. A lack of deposition by the precursor alone, or a window's upper end, is therefore no sign that it's stable. In the other limit, if its carbon can also become graphite with no barrier, which may be too easy, the precursor alone first goes on depositing at 50 °C in rev-vdW-DF2. Only bare C atoms and chains become graphite, so any other fragments can jam the face, and delay that by over 100 K. Near or below the simulated amounts of Ni*, DFT's layers rebuild the face or react, so their saturation is unsure, and a real face may go on reacting.", "rev-vdW-DF2": 323.0, "r²SCAN+rVV10": 348.0, "optB88-vdW": 323.0, "RPBE": 598.0}, {"member": "NiSi(111)", "note": "No temperature can be given in RPBE. Any metal from the precursor by itself grows at this compound face's rates, though it would soon cover the face, so such growth may be false. The precursor's carbon has no sink in the model's main runs, so any that stays shuts the face, and limits the growth by assumption. A lack of deposition by the precursor alone, or a window's upper end, is therefore no sign that it's stable. In the other limit, if its carbon can also become graphite with no barrier, which may be too easy, the precursor alone first goes on depositing at 250 °C in rev-vdW-DF2. Only bare C atoms and chains become graphite, so any other fragments can jam the face, and delay that by over 100 K.", "rev-vdW-DF2": 523.0, "r²SCAN+rVV10": 548.0, "optB88-vdW": 548.0}, {"member": "NiSi₂(111)", "note": "No temperature can be given in RPBE. With shared crowding, none. Any metal from the precursor by itself grows at this compound face's rates, though it would soon cover the face, so such growth may be false. The precursor's carbon has no sink in the model's main runs, so any that stays shuts the face, and limits the growth by assumption. A lack of deposition by the precursor alone, or a window's upper end, is therefore no sign that it's stable. In the other limit, if its carbon can also become graphite with no barrier, which may be too easy, the precursor alone first goes on depositing at 275 °C in rev-vdW-DF2. Only bare C atoms and chains become graphite, so any other fragments can jam the face, and delay that by over 100 K. Near or below the simulated amounts of Ni*, DFT's layers rebuild the face or react, so their saturation is unsure, and a real face may go on reacting.", "rev-vdW-DF2": 548.0, "r²SCAN+rVV10": 548.0, "optB88-vdW": 498.0}, {"member": "δ-Ni₂Si(100)", "note": "Perhaps lower in rev-vdW-DF2, r²SCAN+rVV10, optB88-vdW and RPBE. Any metal from the precursor by itself grows at this compound face's rates, though it would soon cover the face, so such growth may be false. The precursor's carbon has no sink in the model's main runs, so any that stays shuts the face, and limits the growth by assumption. A lack of deposition by the precursor alone, or a window's upper end, is therefore no sign that it's stable. In the other limit, if its carbon can also become graphite with no barrier, which may be too easy, the precursor alone first goes on depositing at 50 °C in rev-vdW-DF2. Only bare C atoms and chains become graphite, so any other fragments can jam the face, and delay that by over 100 K.", "rev-vdW-DF2": 323.0, "r²SCAN+rVV10": 323.0, "optB88-vdW": 323.0, "RPBE": 323.0}], "agreement": {"margin": 25.0, "all methods but RPBE": {"on_each_member's_sign": {"agree": 4, "disagree": 0}, "on_each_pair's_order": {"agree": 4, "disagree": 0, "too_close_to_tell": 2}}, "all methods": {"on_each_member's_sign": {"agree": 4, "disagree": 0}, "on_each_pair's_order": {"agree": 4, "disagree": 0, "too_close_to_tell": 2}}, "r²SCAN+rVV10 against rev-vdW-DF2": {"on_each_member's_sign": {"agree": 4, "disagree": 0}, "on_each_pair's_order": {"agree": 4, "disagree": 0, "too_close_to_tell": 2}, "mean_difference": 12.5, "mean_absolute_difference_as_percent_of_the_mean_size": 2.9, "mean_absolute_difference_in_changes_between_members_as_percent_of_their_mean_size": 11.4}, "optB88-vdW against rev-vdW-DF2": {"on_each_member's_sign": {"agree": 4, "disagree": 0}, "on_each_pair's_order": {"agree": 4, "disagree": 0, "too_close_to_tell": 2}, "mean_difference": -6.25, "mean_absolute_difference_as_percent_of_the_mean_size": 4.4, "mean_absolute_difference_in_changes_between_members_as_percent_of_their_mean_size": 25.7}, "RPBE against rev-vdW-DF2": {"on_each_member's_sign": {"agree": 2, "disagree": 0}, "on_each_pair's_order": {"agree": 0, "disagree": 0, "too_close_to_tell": 1}, "mean_difference": 138.0, "mean_absolute_difference_as_percent_of_the_mean_size": 42.6, "mean_absolute_difference_in_changes_between_members_as_percent_of_their_mean_size": null}}}, {"quantity": "the width of the film's window of self-limited growth up to 400 °C, in K (25 for each temperature in it)", "methods_and_checks": ["Our own mean-field simulations of thermal ALD on one face of the film, every 25 °C from 50 to 650 °C, with rate constants from plane-wave DFT: rev-vdW-DF2's structures and vibrations, and each functional's single points. Doses are 10 Pa of the precursor for 2 s and 100 Pa of each co-reactant for 10 s. optB88-vdW is close kin to rev-vdW-DF2, and RPBE has no dispersion, which can give a molecule a false barrier to landing. The model has only the film's own surface and buries free carbon only where a quantity says so, so it can miss the decomposition that ends a real window. It assumes that by-products never return, so that an uphill cycle can run, that a dose of Si or B limits itself, and that just one layer of a compound film can react in a cycle, and mixes freely. It also assumes that H and a co-reactant's own species don't crowd the precursor's, though in DFT's layers they do. Many windows rest on that, so a note gives rev-vdW-DF2's value with shared crowding where it differs. Each cycle has its own list of steps, whose choice can change a carbon-bearing precursor's growth hundreds of times, and decide whether there is any. A full layer can jam, since a step's products need their whole size in it, which can give a false lack of growth. Growth can be very sensitive to those sizes: making one residue 7% smaller cut one cycle's a hundredfold, and giving fragments that differ only in H their own sizes, in place of one, moved some onsets by over 200 K, in several functionals alike. Growth counts as the film's where it's near its composition, the precursor doesn't go on depositing with its residues, and no one foreign solid stays favoured, with over one atom a nm² of its foreign elements on the face, through all the doses (in unlimited growth, the precursor's) of the last cycle, or of most of the last ones where they swing. One usually is after some dose, so a real film may be impure. Growth doesn't count as self-limited where a longer dose of the precursor, or of a co-reactant with Al or Zn, was found to raise the deposit steeply, to several layers. All four functionals put every checked deposition from a halide, a carbonyl or RuO4 too far uphill, by about half of its enthalpy's mean size, so a lack of growth, or etching, may be false even where they agree. This model missed our pass mark against published processes (70% of each outcome right, and temperatures within 50 K, better than guessing their median and 75% in order). So did an earlier version, whose cases guided its changes. It ran at its own doses, on flat faces, and is fitted to no case, but wasn't built blind to any. Growth counted, self-limited or not, at any temperature that the paper tried, unless one foreign solid stayed favoured. The figures are rev-vdW-DF2's. Its new cases are too few for a pass. Of 6 processes that grew the metal, it grew it in 3, but all of those are just old cases with one more dose. In 6 that grew an oxide or a nitride, it grew no metal, but nothing else either. For 7 precursors, its temperatures of decomposition were a mean 219 K from the published ones (42% of the absolute temperature; +162 K with its sign), or 120 K (23%; +40 K) if their carbon can become graphite, against 85 K for guessing their median. Many of the published ones are only upper bounds, and one is disputed. On the old cases, which are no test of the changes, it grew the metal in 19 of the 24 that did (RPBE in 4, and rev-vdW-DF2 in 2 if every adsorbate crowds every other), and wrongly in 3 of the 11 that didn't. It was off by 78 K (16%; +58 K) in 18 lowest reported temperatures of growth, against 47 K for guessing, and by 267 K (50%; +255 K) in 8 of decomposition, or 126 K (24%; +37 K) with graphite, against 86 K. Temperatures outside 50 to 650 °C count as those ends, and without graphite 9 of the 15 precursors didn't decompose below 650 °C. Most of the processes that grew the metal burn the ligands of Ru, Rh or Ir, and none confirms the model's growth from a chloride, or of a silicide or an aluminide. The model also missed our pass mark on published processes for Co, Cu, Ni, Pt, W and four nitrides, with no silicide or aluminide among them. They were listed beforehand, but the model was then changed after runs on closely related cycles, and a few weren't calculated. In rev-vdW-DF2 it grew the metal in 13 of 15 that did (7 if every adsorbate crowds every other, and 4 in RPBE), though two of those were only a Cu precursor's own decomposition. The count stayed at 13 until more of nitrogen's steps were added, which made it 14, but that came after these results had been seen, so the gain is no test. It grew the metal in just 2 of 12 more that had been set aside as poorer tests. It grew a conducting nitride in 2 of 10 that did, and only from 450 °C. Of 28 that gave an oxide, another nitride or nothing, it wrongly grew the conductor in 11 (4 with that crowding), and nothing in 14. With O₂ or O₃ as the only co-reactant, all 12 processes of Co, Cu, Ni and W really gave oxides, but it gave the metal in 7. It was off by a mean 122 K (23% of the absolute temperature; +89 K with its sign) in 11 lowest reported temperatures of growth, most of all on the nitrides, against 79 K for guessing their median. In 11 temperatures of decomposition, many only bounds and none on Cu or Ni, it was off by 264 K (51%; +264 K), or 135 K (26%; +84 K) with graphite, against 66 K. Those figures count as 650 °C the 2 that didn't grow below that, and the 7 that didn't decompose (1 with graphite)."], "members": [{"member": "NiSi(010)", "note": "At 325 and 450 to 525 °C in RPBE the deposit's ratio of Si to Ni is over an eighth off 1, so some or all of it is another silicide or the metal, though it counts as NiSi. Any metal from the precursor by itself grows at this compound face's rates, though it would soon cover the face, so such growth may be false. The precursor's carbon has no sink in the model's main runs, so any that stays shuts the face, and limits the growth by assumption. A lack of deposition by the precursor alone, or a window's upper end, is therefore no sign that it's stable. In the other limit, if its carbon can also become graphite with no barrier, which may be too easy, the precursor alone first goes on depositing at 50 °C in rev-vdW-DF2. Only bare C atoms and chains become graphite, so any other fragments can jam the face, and delay that by over 100 K. NiCl2 leaves as fast as its vapour pressure in the model allows at 325 to 500 °C in r²SCAN+rVV10. That rate is an upper bound, and the pressure can be several powers of ten off, so any etching, onset or end of growth there is unsure. Near or below the simulated amounts of Ni*, DFT's layers rebuild the face or react, so their saturation is unsure, and a real face may go on reacting.", "rev-vdW-DF2": 0.0, "r²SCAN+rVV10": 0.0, "optB88-vdW": 0.0, "RPBE": 0.0}, {"member": "NiSi(111)", "note": "Any metal from the precursor by itself grows at this compound face's rates, though it would soon cover the face, so such growth may be false. The precursor's carbon has no sink in the model's main runs, so any that stays shuts the face, and limits the growth by assumption. A lack of deposition by the precursor alone, or a window's upper end, is therefore no sign that it's stable. In the other limit, if its carbon can also become graphite with no barrier, which may be too easy, the precursor alone first goes on depositing at 250 °C in rev-vdW-DF2. Only bare C atoms and chains become graphite, so any other fragments can jam the face, and delay that by over 100 K.", "rev-vdW-DF2": 0.0, "r²SCAN+rVV10": 0.0, "optB88-vdW": 0.0, "RPBE": 0.0}, {"member": "NiSi₂(111)", "note": "Any metal from the precursor by itself grows at this compound face's rates, though it would soon cover the face, so such growth may be false. The precursor's carbon has no sink in the model's main runs, so any that stays shuts the face, and limits the growth by assumption. A lack of deposition by the precursor alone, or a window's upper end, is therefore no sign that it's stable. In the other limit, if its carbon can also become graphite with no barrier, which may be too easy, the precursor alone first goes on depositing at 275 °C in rev-vdW-DF2. Only bare C atoms and chains become graphite, so any other fragments can jam the face, and delay that by over 100 K. Near or below the simulated amounts of Ni* and Cl*, DFT's layers rebuild the face or react, so their saturation is unsure, and a real face may go on reacting.", "rev-vdW-DF2": 0.0, "r²SCAN+rVV10": 0.0, "optB88-vdW": 0.0, "RPBE": 0.0}, {"member": "δ-Ni₂Si(100)", "note": "Any metal from the precursor by itself grows at this compound face's rates, though it would soon cover the face, so such growth may be false. The precursor's carbon has no sink in the model's main runs, so any that stays shuts the face, and limits the growth by assumption. A lack of deposition by the precursor alone, or a window's upper end, is therefore no sign that it's stable. In the other limit, if its carbon can also become graphite with no barrier, which may be too easy, the precursor alone first goes on depositing at 50 °C in rev-vdW-DF2. Only bare C atoms and chains become graphite, so any other fragments can jam the face, and delay that by over 100 K. ", "rev-vdW-DF2": 0.0, "r²SCAN+rVV10": 0.0, "optB88-vdW": 0.0, "RPBE": 0.0}], "agreement": {"margin": 25.0, "all methods but RPBE": {"on_each_member's_sign": {"agree": 0, "disagree": 0, "too_close_to_tell": 4}, "on_each_pair's_order": {"agree": 0, "disagree": 0, "too_close_to_tell": 6}}, "all methods": {"on_each_member's_sign": {"agree": 0, "disagree": 0, "too_close_to_tell": 4}, "on_each_pair's_order": {"agree": 0, "disagree": 0, "too_close_to_tell": 6}}, "r²SCAN+rVV10 against rev-vdW-DF2": {"on_each_member's_sign": {"agree": 0, "disagree": 0, "too_close_to_tell": 4}, "on_each_pair's_order": {"agree": 0, "disagree": 0, "too_close_to_tell": 6}, "mean_difference": 0.0, "mean_absolute_difference_as_percent_of_the_mean_size": null, "mean_absolute_difference_in_changes_between_members_as_percent_of_their_mean_size": null}, "optB88-vdW against rev-vdW-DF2": {"on_each_member's_sign": {"agree": 0, "disagree": 0, "too_close_to_tell": 4}, "on_each_pair's_order": {"agree": 0, "disagree": 0, "too_close_to_tell": 6}, "mean_difference": 0.0, "mean_absolute_difference_as_percent_of_the_mean_size": null, "mean_absolute_difference_in_changes_between_members_as_percent_of_their_mean_size": null}, "RPBE against rev-vdW-DF2": {"on_each_member's_sign": {"agree": 0, "disagree": 0, "too_close_to_tell": 4}, "on_each_pair's_order": {"agree": 0, "disagree": 0, "too_close_to_tell": 6}, "mean_difference": 0.0, "mean_absolute_difference_as_percent_of_the_mean_size": null, "mean_absolute_difference_in_changes_between_members_as_percent_of_their_mean_size": null}}}]}